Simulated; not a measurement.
{"formula": "Cu2MgSn3S8", "space_group": "R-3m", "property": "phonon spectrum", "method": {"name": "harmonic phonons by finite displacements in r²SCAN", "program": "The DFT code for the forces and phonopy 4.13 for the interpolation, with our own scripts for the force constants and sums", "known_error": "In our tests of r²SCAN on insulators without moments, the highest optical frequency at Γ, without any longitudinal shift, was typically 1.3% from the measured one (91 crystals) and the entropy at 298 K 1.2% (62), with nine in ten within about 6 and 4%, but one soft polar mode was 30% too low."}, "notes": ["The force constants are from frozen waves at 4 distinct wavevectors, on a superlattice that is at least 14 Å across.", "The LO–TO splitting is from Born charges and ε∞ found by perturbation theory with r²SCAN.", "The sums over the modes are given whether or not the crystal survives to each temperature, and leave out anharmonicity and thermal expansion.", "An instability between the calculated wavevectors could be missed, as could a weak one to a uniform strain.", "The Debye temperature is that of a Debye spectrum with the same mean frequency, and can lie far from the usual one, which rests on the sound waves.", "The dispersion's lines are in the reciprocal axes of the conventional cell, and run from Γ up to the wave that doubles the primitive cell. A point with * is interpolated, which is least sure for the lowest branches, and can make a real mode imaginary. At ζ = 0 the longitudinal modes have their shift for that direction.", "Wavevectors q are in the reciprocal axes of the conventional cell.", "The values leave out spin–orbit coupling.", "The remaining notes are on the crystal's structure and ground state.", "r²SCAN puts Cu's and Ag's filled d levels too high, so such a compound's gap is typically 0.6 to 1.1 eV too narrow, and can close."], "caution": "The crystal's structure or ground state is in some doubt; see the notes after the results.", "structure": {"cell": {"a": 7.408, "c": 17.951}, "sites": [["Cu", "6c", 0, 0, 0.388], ["Mg", "3a", 0, 0, 0], ["Sn", "9d", 0.5, 0, 0.5], ["S", "6c", 0, 0, 0.2509], ["S", "18h", 0.1606, 0.8394, 0.0849]], "relaxed_in": "r²SCAN", "starting_structure": "a guess, made by putting other elements into another crystal's structure, and relaxing or resizing it with learned potentials"}, "values": {"has_imaginary_modes": false, "highest_frequency_cm-1": 370, "optical_frequencies_at_gamma_cm-1": [59, 63, 68, 72, 72, 96, 96, 113, 113, 126, 126, 168, 200, 200, 203, 203, 203, 215, 215, 227, 227, 242, 242, 257, 268, 268, 271, 271, 286, 293, 298, 298, 306, 314, 314, 345, 345, 357, 364], "frequencies_at_zone_boundary_cm-1": {"q = (1/2, 0, 1/2)": [49, 52, 57, 62, 69, 72, 86, 97, 103, 111, 120, 123, 140, 142, 147, 187, 193, 208, 210, 218, 223, 226, 239, 244, 247, 258, 262, 265, 268, 278, 278, 280, 282, 294, 304, 308, 311, 322, 331, 346, 348, 370], "q = (0, 0, 3/2)": [49, 49, 53, 63, 66, 86, 86, 87, 87, 98, 98, 112, 162, 162, 179, 183, 183, 215, 215, 215, 221, 221, 224, 244, 244, 247, 266, 266, 270, 282, 282, 282, 286, 286, 312, 315, 322, 322, 324, 324, 362, 365], "q = (0, 1/2, 1)": [53, 54, 66, 74, 78, 82, 85, 103, 115, 119, 120, 120, 128, 129, 165, 177, 186, 209, 212, 217, 227, 228, 240, 244, 256, 262, 264, 272, 274, 277, 277, 281, 287, 289, 297, 304, 314, 331, 339, 341, 344, 352]}, "dispersion_cm-1": {"(ζ, 0, 0)": {"ζ = 0": [0, 0, 0, 59, 63, 68, 72, 72, 96, 99, 113, 113, 126, 126, 168, 200, 203, 203, 203, 204, 215, 215, 227, 241, 242, 249, 257, 268, 271, 271, 285, 286, 293, 298, 302, 306, 314, 314, 345, 355, 357, 364], "ζ = 3/4*": [50, 51, 56, 73, 76, 79, 81, 93, 96, 100, 107, 115, 144, 148, 168, 184, 189, 213, 218, 221, 223, 226, 227, 240, 244, 251, 264, 266, 273, 278, 281, 282, 285, 290, 306, 312, 317, 319, 327, 343, 357, 361], "ζ = 3/2": [53, 54, 66, 74, 78, 82, 85, 103, 115, 119, 120, 120, 128, 129, 165, 177, 186, 209, 212, 217, 227, 228, 240, 244, 256, 262, 264, 272, 274, 277, 277, 281, 287, 289, 297, 304, 314, 331, 339, 341, 344, 352]}, "(ζ, ζ, 0)": {"ζ = 0": [0, 0, 0, 59, 63, 68, 72, 72, 96, 99, 113, 113, 126, 126, 168, 200, 203, 203, 203, 204, 215, 215, 227, 241, 242, 249, 257, 268, 271, 271, 285, 286, 293, 298, 302, 306, 314, 314, 345, 355, 357, 364], "ζ = 1/3*": [52, 52, 67, 77, 79, 83, 83, 95, 112, 114, 123, 124, 130, 139, 145, 183, 188, 209, 220, 225, 226, 228, 230, 238, 252, 260, 267, 269, 271, 277, 279, 280, 283, 293, 302, 303, 316, 318, 341, 342, 349, 357], "ζ = 1/2": [53, 54, 66, 74, 78, 82, 85, 103, 115, 119, 120, 120, 128, 129, 165, 177, 186, 209, 212, 217, 227, 228, 240, 244, 256, 262, 264, 272, 274, 277, 277, 281, 287, 289, 297, 304, 314, 331, 339, 341, 344, 352]}, "(0, 0, ζ)": {"ζ = 0": [0, 0, 0, 63, 63, 68, 72, 72, 96, 96, 113, 113, 126, 126, 169, 200, 200, 203, 203, 203, 215, 215, 227, 227, 241, 244, 257, 268, 268, 271, 271, 293, 298, 298, 305, 314, 314, 328, 345, 345, 357, 364], "ζ = 3/4*": [34, 34, 53, 59, 67, 78, 78, 83, 96, 96, 100, 100, 144, 144, 173, 193, 193, 212, 212, 212, 221, 221, 230, 230, 232, 253, 257, 266, 266, 279, 279, 282, 292, 292, 315, 315, 315, 320, 337, 337, 361, 364], "ζ = 3/2": [49, 49, 53, 63, 66, 86, 86, 87, 87, 98, 98, 112, 162, 162, 179, 183, 183, 215, 215, 215, 221, 221, 224, 244, 244, 247, 266, 266, 270, 282, 282, 282, 286, 286, 312, 315, 322, 322, 324, 324, 362, 365]}}, "density_of_states": {"bin_width_cm-1": 20, "percent_of_modes": [0, 1, 5, 8, 6, 7, 5, 2, 1, 5, 6, 9, 6, 11, 8, 8, 4, 6, 2]}, "mean_frequency_cm-1": 208, "mean_frequency_by_element_cm-1": {"Cu": 107, "Mg": 248, "Sn": 135, "S": 255}, "debye_temperature_of_the_mean_frequency_K": 399, "widest_gap_cm-1": 0, "zero_point_energy_meV_per_atom": 38.7, "vibrational_free_energy_meV_per_atom": {"50 K": 38, "100 K": 35, "200 K": 19, "298 K": -7, "600 K": -128, "1000 K": -348}, "vibrational_entropy_J_per_K_mol_atoms": {"50 K": 3.1, "100 K": 9.3, "200 K": 21.0, "298 K": 29.6, "600 K": 46.2, "1000 K": 58.7}, "isochoric_heat_capacity_J_per_K_mol_atoms": {"50 K": 5.6, "100 K": 12.9, "200 K": 20.3, "298 K": 22.6, "600 K": 24.3, "1000 K": 24.7}, "isochoric_specific_heat_at_298_K_J_per_g_K": 0.415, "mean_on_site_force_constant_N_per_m": {"Cu": 56, "Mg": 98, "Sn": 169, "S": 132}, "rms_displacement_along_one_axis_at_298_K_Å": {"Cu": 0.14, "Mg": 0.1, "Sn": 0.088, "S": 0.086}, "rms_displacement_along_one_axis_at_0_K_Å": {"Cu": 0.056, "Mg": 0.058, "Sn": 0.037, "S": 0.049}, "rms_displacement_by_axis_at_298_K_Å": {"Cu": {"c": 0.194, "perpendicular to c": 0.102}, "Mg": {"c": 0.089, "perpendicular to c": 0.105}, "Sn": {"c": 0.097, "perpendicular to c": 0.083}, "S": {"c": 0.088, "perpendicular to c": 0.085}}}, "ground_state": {"method": "r²SCAN", "program": "dft", "energy_above_hull_meV_per_atom": 0, "magnetic_order": "none"}, "notes_on_the_results": {"notes": ["The optical frequencies at Γ are without the shift of the longitudinal modes, which takes none above the highest.", "The zone's boundary is listed only where a wave doubles the cell. The softest mode there has 78% of its kinetic energy on Cu and 17% on Sn, and moves the atoms mostly along c. Cu moves furthest.", "The spectrum has no gap wider than 6 cm⁻¹.", "The remaining notes are on the crystal's structure and ground state.", "The crystal's relaxation moved far from the starting structure."]}, "run_times": {"this_property": ["r²SCAN single point (14 atoms, 6×6×6 k-mesh): 19 s on 4 vCPUs (AMD EPYC).", "r²SCAN single point, 47 runs: from 19 s (14 atoms, 6×6×6 k-mesh) to 65 s (28 atoms, 108 k-points) on 16 vCPUs (AMD EPYC), summing to 33 min.", "r²SCAN DFPT permittivity and Born charges with their ground state (14 atoms, 108 k-points, 6×6×6 k-mesh for the density and further k-points of its own for the field's response): 77 s on 16 vCPUs (AMD EPYC).", "phonopy, phonon spectrum and thermal properties from given force constants (14 atoms): 3 s on 4 vCPUs (AMD EPYC).", "phonopy, phonon density of states from given force constants (14 atoms): 2 s on 4 vCPUs (AMD EPYC).", "phonopy, phonon dispersion from given force constants (14 atoms): 2 s on 4 vCPUs (AMD EPYC).", "Together these used 9.1 vCPU-hours."]}}